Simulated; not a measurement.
{"formula": "Lu2ZnO4", "space_group": "C2/m", "property": "Bader charges", "method": {"name": "r²SCAN, with Bader's analysis of the density", "program": "our DFT code", "known_error": "In our tests on over 100 crystals, our DFT code's and VASP's mean charges of an element differed by 0.01 e in the median, and by about 0.3 e at most, in perchlorates, where our DFT code's match a calculation with all the electrons."}, "notes": ["Sites are numbered by element in the order of the structure's list, and are given only where an element's atoms differ by 0.05 e or more.", "A Bader charge is not an oxidation state: in a salt it's usually smaller, and in an alloy it also counts how the atoms share the space.", "Our own script averages the atoms' charges, and gives any maximum of the density on a bond between two like atoms of a non-metal or metalloid to those atoms.", "The remaining notes are on the crystal's structure and ground state.", "The gap in r²SCAN is typically 20 to 30% too narrow, by our tests."], "caution": "The crystal's structure or ground state is in some doubt; see the notes after the results.", "structure": {"cell": {"a": 13.191, "b": 3.449, "c": 9.628, "beta": 121.97}, "sites": [["Lu", "4i", 0.1124, 0, 0.4523], ["Lu", "4i", 0.3426, 0, 0.1866], ["Zn", "4i", 0.3508, 0, 0.7909], ["O", "4i", 0.0823, 0, 0.654], ["O", "4i", 0.2536, 0, 0.3692], ["O", "4i", 0.3001, 0, 0.9357], ["O", "4i", 0.4573, 0, 0.721]], "relaxed_in": "r²SCAN", "starting_structure": "a guess, made by putting other elements into a structure that a learned potential had relaxed, and scaling its cell"}, "values": {"mean_charges_e": {"Lu": 2.19, "Zn": 1.22, "O": -1.4}, "charges_of_unlike_sites_e": {"O1": -1.42, "O2": -1.44, "O3": -1.37, "O4": -1.37}, "mean_basin_volumes_Å3": {"Lu": 11.8, "Zn": 13.2, "O": 14.0}}, "ground_state": {"method": "r²SCAN", "program": "our DFT code", "energy_above_hull_meV_per_atom": 79, "magnetic_order": "none"}, "notes_on_the_results": {"notes": ["The remaining notes are on the crystal's structure and ground state.", "The crystal's relaxation moved far from the starting structure."]}, "run_times": {"this_property": ["Our DFT code, r²SCAN single point with Bader charges (14 atoms, 216 k-points): 32 s on 4 vCPUs (AMD EPYC)."]}}